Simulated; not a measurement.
{"formula": "FrY5S8", "space_group": "C2/m", "property": "effective masses", "method": {"name": "r²SCAN+rVV10 without spin–orbit coupling or phonons, as the bare bands' conductivity masses, averaged over each edge's carriers at 300 K", "program": "The DFT code and BoltzTraP2 26.3.1", "known_error": "In our tests against HSE06 with spin–orbit coupling, r²SCAN's mean masses were 8% off for the electrons of 12 semiconductors and 13% off for the holes of nine, which were mostly too light."}, "notes": ["A carrier's mass is the harmonic mean over directions.", "The distance to the next band is the least at one k-point, among the states within 0.1 eV of the edge.", "Spin–orbit coupling on its heavy atoms can change the masses markedly.", "Coordinates of k are in the reciprocal axes of the conventional cell.", "The remaining notes are on the crystal's structure and ground state.", "Nearly all the compounds of Fr from which the hull is built are copies of like elements' compounds, so a missing competing phase is likelier than usual.", "The gap in r²SCAN+rVV10 is typically 20 to 30% too narrow, by our tests."], "structure": {"cell": {"a": 20.298, "b": 3.988, "c": 9.646, "beta": 103.56}, "sites": [["Fr", "2a", 0, 0, 0], ["Y", "2d", 0, 0.5, 0.5], ["Y", "4i", 0.1568, 0, 0.4491], ["Y", "4i", 0.2015, 0, 0.8408], ["S", "4i", 0.078, 0, 0.6459], ["S", "4i", 0.2725, 0, 0.3546], ["S", "4i", 0.3293, 0, 0.0032], ["S", "4i", 0.4169, 0, 0.6866]], "relaxed_in": "r²SCAN+rVV10", "starting_structure": "a guess, made by putting other elements into another crystal's structure, with its cell estimated from like compounds, by learned potentials and a fit to DFT's volumes"}, "values": {"electron_mass_mₑ": 0.7, "electron_masses_by_direction_mₑ": {"along b": 0.31, "at 30° from [101]": 1.5, "at 10° from [10−1]": 2.6}, "electron_density_of_states_mass_mₑ": 0.98, "effective_density_of_conduction_states_at_300_K_per_cm3": 2.4e+19, "conduction_bottom_at": "zone-boundary point k = (1, 0, 0)", "distance_to_the_next_conduction_band_eV": 0.36, "hole_mass_mₑ": 1.6, "hole_masses_by_direction_mₑ": {"normal to the bc plane": 1.2, "along b": 1.4, "along c": 3.1}, "hole_density_of_states_mass_mₑ": 2.9, "effective_density_of_valence_states_at_300_K_per_cm3": 1.3e+20, "valence_top_at": "Γ", "distance_to_the_next_valence_band_eV": 0.0}, "ground_state": {"method": "r²SCAN+rVV10", "program": "dft", "energy_above_hull_meV_per_atom": 4, "magnetic_order": "none"}, "run_times": {"this_property": ["r²SCAN+rVV10 single point with band energies, 6 runs (14 atoms, 24 k-points): from 9 s (bands at 48 k-points) to 48 s (bands at 320 k-points) on 16 vCPUs, summing to 2.6 min.", "BoltzTraP2, band interpolation and Boltzmann transport (14 atoms, 7 bands, 805 irreducible k-points): 38 s on 4 vCPUs (AMD EPYC).", "Together these used 44 vCPU-minutes."]}}